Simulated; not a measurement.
{"film": "amorphous In–Ga–Zn oxide (In:Ga:Zn = 5:1:6)", "defect": "one H in an oxygen vacancy", "series": "Single H atoms in oxygen vacancies in amorphous In–Ga–Zn oxide (In:Ga:Zn = 5:1:6), from site to site", "method": "Plane-wave PAW DFT in our DFT code, at the one k-point (¼, ¼, ¼) and at the film's own fixed lattice. r²SCAN found the structures, with the middle of a smooth cutoff at 330 eV in the searches and then at 540 eV. HSE06, DD-PBE0 and HISS are single points at those structures, at 510 eV. DD-PBE0 has 1/ε∞ = 0.256 of exact exchange, by the film's calculated ε∞, and HISS is a double range-separated hybrid. An even number of electrons was relaxed without spin, and then tested for a lower magnetic state in r²SCAN, but in the hybrids only at saddles with a narrow gap. \"HSE06, relaxed\" is no single point, but has each structure converged again in HSE06. At each charge DFT relaxed starting structures about the site, and for a full shell that stayed there a learned potential proposed more. The lowest form at the site was taken, which needn't be the lowest in the cell. Where hops were searched, it then settled, step by step, into any lower minimum that it reaches with its electrons kept, either over less than 0.2 eV or, if that minimum is no hop away, by a way no higher than its lowest hop. Values are for the settled form unless they say otherwise. Only forms with the H on metal were searched, and a hydroxyl beside trapped electrons may lie lower. Further electrons count as the defect's if a metal within 4.2 Å of the H has a good share of them, so their trap may be a new bond beside it. Some starts at −1 moved metals or an O by 1 to 3 Å to make room for one, and how fast such a form arises is unknown. The learned potential followed up only the first round of those starts, and only where that gave a new or lower form. A hop moves an O or H by over 1.5 Å to another site, or changes what an H is bonded to. It keeps any trapped electrons at every minimum and saddle on its way, and in r²SCAN has a barrier back of at least 0.15 eV. Its barrier is r²SCAN's highest saddle over the start, with no zero-point energy or correction for images. Where it has several, those within 0.1 eV of that one were tested too, and some lower ones, as where its prefactor is large. Its rate adds the waiting time over any of them that lengthens the wait by a quarter or more in some method. An untested one may still be the slowest. A rate is along that one way, and counts no time in any minimum but the start. A hop's end may fall further. A single hop may be undone, so these aren't the activation energies of diffusion. Climbing-image nudged elastic bands (NEBs) ran towards the likeliest neighbouring minima. A saddle was sought at each hump, and any that converged was relaxed down both sides, until saddles, or NEBs with no hump, joined the two ends, or a few rounds had run. The lowest hops found are given, with each sort of end in turn. Rates are from harmonic transition-state theory with quantum modes and no thermal expansion, times Skodje and Truhlar's tunnelling factor for a parabolic barrier. A prefactor is one saddle's rate divided by exp(−barrier/kT), so it includes the zero-point energy, which the barrier leaves out. Every method's rate has r²SCAN's prefactor, in which any other mode within 15 cm⁻¹ of zero counts as 15. The modes are the whole cell's, at the lower cutoff. Structures and charges are r²SCAN's. In, Ga and Zn count as bonded to O within 2.65, 2.35 and 2.5 Å, and to H within 2.45, 2.2 and 2.25. A bond to O is broken or made if it passes that by 0.15 Å on both sides. Coordinates are in Å from the O, the vacant site, the H or the middle of two H.", "film's_making": "The film is modelled by 7 cubic, periodic and stoichiometric cells of 162 atoms, with no surface and no hydrogen of their own. A learned potential cooled each from a melt, at 10 K/ps from 1,900 to 700 K, at no pressure. 1 more of this film's cells was dropped for beginning to crystallise. r²SCAN relaxed the cells to zero pressure, though a cube keeps a shear stress of about 1 GPa, and aged them: it put a vacancy (neutral, and +2) or a proton at each O, or a hydride beside each metal atom, relaxed, undid that and relaxed again, and kept any form that was over 0.04 eV lower with no O–O or metal–metal bond. A wider search can still find lower ones. A sputtered or ALD film isn't made so, and its structure may differ.", "known_errors": "At 34 sites r²SCAN's search was repeated with twice the effort and another seed. Of their 50 lowest barriers, 37 stayed within 0.05 eV. The rest moved by a median of 24%, and three several-fold, mostly as the defect began in another form. At the full cutoff and with opposite finite differences, 12 hops' r²SCAN prefactors moved by 0.08 of a decade (root mean square; 20%), but the harmonic approximation itself wasn't tested. Converged again in cells eight times as large, in r²SCAN at the lower cutoff, 61 barriers moved by 0.10 eV (root mean square; 12% of their mean), and most where the defect rearranges the film widely. Nine more had saddles whose filled level lay over r²SCAN's conduction edge or within 0.3 eV of it, and at least four of those ionised. Even with their electrons kept at the defect, the nine fell by 25% on average (17% in HSE06 at those structures), and two by over 75%. At the same structures, 31 r²SCAN barriers differed in VASP by 0.05 eV (root mean square; 6%). Against the RPA at the same structures, 36 barriers of defects with H were on average 12% lower in r²SCAN, and 7 to 8% in HSE06 and DD-PBE0, while HISS's scattered by 12%. For 24 of bare vacancies, the root mean square difference was 5% in HSE06 and DD-PBE0, 10% in r²SCAN and 14% in HISS.", "lab_check": "We found no measured barrier or rate that is known to be this defect's, so these values are unchecked. Models of films' anneals and transistors' drift that were built on like calculations have missed their tests against measurements.", "cell": {"atoms": "In30 Ga6 Zn36 O90", "side_Å": 12.78, "film's_density_g/cm³": 6.14}, "site": "cell 5, site 148 (In2Zn2), an O that was chosen at random, apart from its cell's others", "charges": [{"charge": "+1", "start": {"vacant_O_site_in_the_perfect_film": {"its_metals_(and_how_many_O_each_has)": "Zn at 1.97 Å (4 O), In at 2.05 Å (4 O), In at 2.12 Å (5 O), Zn at 2.33 Å (5 O)", "Bader_charge_e": -1.26, "electron's_potential_energy_over_the_mean_at_O_eV": -0.22}, "hydrogen_is": "H on metal", "hydrogen": [{"nearest_O_Å": 2.388, "its_metals": "In at 1.73 Å (3 O), In at 2.20 Å (4 O)", "Bader_charge_e": -0.39}]}, "search": "62 relaxations at neighbouring places, 34 NEBs and 45 saddles", "hops": [{"hop": "from H on metal to a hydroxyl", "saddles_on_the_way": 1, "H_moves_Å": [3.24], "film's_change": {"furthest_move": "Zn by 0.54 Å", "move_over_0.5_Å": "1 Zn"}, "saddle": {"its_unstable_mode_moves_most": "H", "hydrogen": [{"nearest_O_Å": 1.411, "next_O_Å": 2.71, "between_those_O_Å": 2.95, "nearest_O's_metals": "Ga at 1.87 Å (4 O), Zn at 2.14 Å (4 O), In at 2.28 Å (5 O)", "its_metals": "In at 1.96 Å (3 O)", "Bader_charge_e": 0.02}], "atoms_within_3.5_Å_of_the_moving_H_xyz": "H 0.00 0.00 0.00; O 0.51 1.12 -0.68; In -1.42 -1.34 0.18; Zn 0.48 0.93 2.11; Ga 1.40 0.23 -2.07; In 1.84 -1.81 0.72; O 1.87 -1.41 -1.36; O -1.14 1.92 1.71; In -1.27 2.50 -0.32; O 1.62 -0.67 2.39; O -1.84 -1.38 -1.87; O -3.13 -0.52 1.23; O -2.92 1.55 -1.10", "imaginary_wavenumber_cm⁻¹": 1189}, "end": {"hydrogen_is": "a hydroxyl", "hydrogen": [{"nearest_O_Å": 0.988, "next_O_Å": 1.7, "between_those_O_Å": 2.67, "nearest_O's_metals": "Zn at 2.01 Å (5 O), Zn at 2.09 Å (5 O), Zn at 2.18 Å (4 O)", "Bader_charge_e": 0.62}], "trapped_electrons": {"of_the_highest_filled_level": "In with 3 O has 26% (and gains 0.76 e), In with 4 O has 10% (and gains 0.26 e)", "closest_of_those_metals": "In–In at 3.00 Å, against 3.57 in the perfect film"}}, "end_over_the_start_eV": {"r²SCAN": -0.52, "HSE06": -0.48, "DD-PBE0": -0.47, "HISS": -0.28, "HSE06, relaxed": -0.48}, "barrier_eV": {"r²SCAN": 0.89, "HSE06": 0.98, "DD-PBE0": 1.0, "HISS": 1.24, "HSE06, relaxed": 0.98}, "barrier's_range_across_methods": {"eV": 0.35, "percent_of_their_mean": 34}, "zero-point_change_eV": -0.09, "rates": {"100 °C": {"prefactor_THz": 260.0, "log10_of_the_rate_per_second": {"r²SCAN": 2.3, "HSE06": 1.2, "DD-PBE0": 0.9, "HISS": -2.3, "HSE06, relaxed": 1.2}, "range_in_decades": 4.7, "H's_rate_over_D's": 3.5}, "250 °C": {"prefactor_THz": 86.0, "log10_of_the_rate_per_second": {"r²SCAN": 5.3, "HSE06": 4.5, "DD-PBE0": 4.3, "HISS": 2.0, "HSE06, relaxed": 4.5}, "range_in_decades": 3.3, "H's_rate_over_D's": 2.2}, "400 °C": {"prefactor_THz": 55.0, "log10_of_the_rate_per_second": {"r²SCAN": 7.0, "HSE06": 6.4, "DD-PBE0": 6.3, "HISS": 4.5, "HSE06, relaxed": 6.4}, "range_in_decades": 2.6, "H's_rate_over_D's": 1.8}}}, {"hop": "from H on metal to a hydroxyl", "saddles_on_the_way": 1, "H_moves_Å": [2.68], "film's_change": {"furthest_move": "Zn by 0.40 Å", "bonds_broken": "1 Zn–O"}, "saddle": {"its_unstable_mode_moves_most": "H", "hydrogen": [{"nearest_O_Å": 1.286, "next_O_Å": 2.81, "between_those_O_Å": 3.46, "nearest_O's_metals": "Ga at 2.01 Å (5 O), In at 2.06 Å (4 O), Zn at 2.11 Å (4 O)", "Bader_charge_e": 0.15}], "atoms_within_3.5_Å_of_the_moving_H_xyz": "H 0.00 0.00 0.00; O 1.18 0.28 0.42; Zn 0.28 2.09 -0.18; In -1.63 -0.50 -1.27; In 1.70 -1.02 -1.10; O -1.72 -0.31 2.19; O 0.67 -2.76 -0.79; O -1.46 2.90 -0.03; O 0.33 2.33 -2.25; Ga 2.82 1.23 1.09; O -0.10 2.30 2.47; O -3.40 0.41 -0.44; O 1.96 2.86 0.24; O 1.52 -0.42 -3.10", "imaginary_wavenumber_cm⁻¹": 1392}, "end": {"hydrogen_is": "a hydroxyl", "hydrogen": [{"nearest_O_Å": 0.971, "next_O_Å": 2.43, "between_those_O_Å": 3.19, "nearest_O's_metals": "Ga at 1.93 Å (5 O), In at 2.19 Å (4 O), Zn at 2.21 Å (4 O)", "Bader_charge_e": 0.61}], "trapped_electrons": {"of_the_highest_filled_level": "In with 3 O has 23% (and gains 0.69 e), In with 4 O has 13% (and gains 0.35 e)", "closest_of_those_metals": "In–In at 2.94 Å, against 3.57 in the perfect film"}}, "end_over_the_start_eV": {"r²SCAN": -0.06, "HSE06": -0.05, "DD-PBE0": -0.04, "HISS": 0.12, "HSE06, relaxed": -0.04}, "barrier_eV": {"r²SCAN": 1.14, "HSE06": 1.2, "DD-PBE0": 1.22, "HISS": 1.45, "HSE06, relaxed": 1.2}, "barrier's_range_across_methods": {"eV": 0.31, "percent_of_their_mean": 25}, "zero-point_change_eV": -0.1, "rates": {"100 °C": {"prefactor_THz": 2400.0, "log10_of_the_rate_per_second": {"r²SCAN": 0.0, "HSE06": -0.8, "DD-PBE0": -1.0, "HISS": -4.2, "HSE06, relaxed": -0.8}, "range_in_decades": 4.2, "H's_rate_over_D's": 5.7}, "250 °C": {"prefactor_THz": 490.0, "log10_of_the_rate_per_second": {"r²SCAN": 3.7, "HSE06": 3.2, "DD-PBE0": 3.0, "HISS": 0.7, "HSE06, relaxed": 3.2}, "range_in_decades": 3.0, "H's_rate_over_D's": 2.5}, "400 °C": {"prefactor_THz": 290.0, "log10_of_the_rate_per_second": {"r²SCAN": 5.9, "HSE06": 5.5, "DD-PBE0": 5.3, "HISS": 3.6, "HSE06, relaxed": 5.5}, "range_in_decades": 2.3, "H's_rate_over_D's": 2.0}}}, {"hop": "H moves among the metals", "saddles_on_the_way": 2, "H_moves_Å": [2.8], "film's_change": {"furthest_move": "Zn by 1.41 Å", "move_over_0.5_Å": "2 Zn, 3 In and 3 O", "bonds_broken": "4 In–O and 2 Zn–O", "bonds_made": "6 In–O and 2 Zn–O"}, "saddle": {"its_unstable_mode_moves_most": "H", "hydrogen": [{"nearest_O_Å": 2.079, "its_metals": "In at 1.74 Å (4 O), Zn at 1.85 Å (4 O)", "Bader_charge_e": -0.36}], "atoms_within_3.5_Å_of_the_moving_H_xyz": "H 0.00 0.00 0.00; In 0.49 -1.62 0.39; Zn -0.84 1.13 1.21; O -0.97 1.53 -1.02; O 0.12 -0.56 2.28; Ga -0.17 0.43 -2.31; O 0.18 -1.37 -1.97; O 0.75 2.08 1.68; Ga 1.65 0.50 2.62; O 2.91 0.58 1.25; O 1.25 1.64 -2.75", "imaginary_wavenumber_cm⁻¹": 377}, "end": {"hydrogen_is": "H on metal", "hydrogen": [{"nearest_O_Å": 2.473, "its_metals": "In at 1.77 Å (4 O)", "Bader_charge_e": -0.37}]}, "end_over_the_start_eV": {"r²SCAN": 1.64, "HSE06": 1.57, "DD-PBE0": 1.57, "HISS": 1.54, "HSE06, relaxed": 1.57}, "barrier_eV": {"r²SCAN": 1.85, "HSE06": 1.78, "DD-PBE0": 1.78, "HISS": 1.73, "HSE06, relaxed": 1.78}, "barrier's_range_across_methods": {"eV": 0.13, "percent_of_their_mean": 7}, "zero-point_change_eV": 0.04, "rates": {"100 °C": {"prefactor_THz": 4.6, "log10_of_the_rate_per_second": {"r²SCAN": -12.4, "HSE06": -11.3, "DD-PBE0": -11.3, "HISS": -10.6, "HSE06, relaxed": -11.4}, "range_in_decades": 1.7, "H's_rate_over_D's": 1.3}, "250 °C": {"prefactor_THz": 6.1, "log10_of_the_rate_per_second": {"r²SCAN": -5.1, "HSE06": -4.3, "DD-PBE0": -4.3, "HISS": -3.8, "HSE06, relaxed": -4.4}, "range_in_decades": 1.2, "H's_rate_over_D's": 1.3}, "400 °C": {"prefactor_THz": 6.9, "log10_of_the_rate_per_second": {"r²SCAN": -1.0, "HSE06": -0.5, "DD-PBE0": -0.5, "HISS": -0.1, "HSE06, relaxed": -0.5}, "range_in_decades": 0.9, "H's_rate_over_D's": 1.3}}}]}], "note_on_the_runs": "A run of rough relaxations has up to four, with the time of all and the steps of the longest.", "run_times": ["rough r²SCAN relaxations of a search, in our DFT code, 23 runs (162 atoms): 208 to 498 s each on 8 vCPUs (AMD EPYC, Intel Xeon).", "rough r²SCAN bands, with their saddles and descents, in our DFT code, 34 runs (162 atoms): 105 to 1,173 s each on 8 vCPUs (AMD EPYC).", "r²SCAN saddle search and single point, in our DFT code, 3 runs (162 atoms): 162 to 279 s each on 8 vCPUs (AMD EPYC).", "single points in HSE06, DD-PBE0, HISS, with the search for lower states, in our DFT code, 4 runs (162 atoms): 615 to 1,104 s each on 16 vCPUs (AMD EPYC, Intel Xeon).", "HSE06 saddle search and single point, in our DFT code, 3 runs (162 atoms): 1,180 to 1,599 s each on 16 vCPUs (AMD EPYC).", "r²SCAN relaxation and single point, in our DFT code, 3 runs (162 atoms): 150 to 836 s each on 8 vCPUs (AMD EPYC, Intel Xeon).", "single points in HSE06, DD-PBE0, HISS, with the search for lower states, in our DFT code, 2 runs (162 atoms): 40 to 42 s each on one H100.", "HSE06 relaxation and single point, in our DFT code, 2 runs (162 atoms): 23 to 29 s each on one H100.", "the whole cell's rough r²SCAN force constants, by finite differences, in our DFT code, 4 runs (162 atoms): 171 to 192 s each on one H100.", "HSE06 relaxation and single point, in our DFT code (162 atoms): 386 s on 16 vCPUs (AMD EPYC)."]}